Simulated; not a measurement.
{"formula": "TiVAt6", "space_group": "P-31m", "property": "magnetic ordering temperature, exchange couplings and magnons", "method": {"name": "r²SCAN linear response, with a classical Monte Carlo", "program": "The DFT code and UppASD 6.0.2"}, "notes": ["The spins are turned slightly, with all the electrons free to relax, and the energy is mapped on E = −Σ J e·e over pairs of unit vectors, so a positive J favours parallel spins.", "The magnons are from linear spin-wave theory without anisotropy.", "The Curie–Weiss temperature is much rougher than an ordering temperature, and can have the wrong sign where couplings compete.", "A coupling's neighbours are the number of such pairs that an atom of its first site has, on average.", "With the same couplings, quantum spins S would have mean-field and Curie–Weiss temperatures (S + 1)/S times as large as these classical ones.", "The values leave out spin–orbit coupling.", "The remaining notes are on the crystal's structure and ground state.", "Nearly all the compounds of At from which the hull is built are copies of like elements' compounds, so a missing competing phase is likelier than usual.", "Spin–orbit coupling, left out unless a result names it, is strong in At. In our r²SCAN tests it raised four astatides' formation energies by 0.2 eV per At atom, lowered KAtF₄'s by as much, and narrowed the astatides' gaps by up to 0.9 eV.", "Without a U, the gap in r²SCAN+rVV10 of a compound with moments on an open d shell can be several times too narrow.", "With spin–orbit coupling a gap in r²SCAN+rVV10 is usually too narrow, so it needn't be nearer the real one than the gap without.", "r²SCAN+rVV10 can choose the wrong magnetic order, or give one to a crystal that really has none."], "values": {"neel_temperature_K": 46, "mean_field_temperature_K": 129, "curie_weiss_temperature_K": -115, "model_keeps_the_order": true, "magnon_bandwidth_meV": 24, "fastest_magnon_speed_km_per_s": 23, "slowest_magnon_speed_km_per_s": 4.7, "mean_spins_with_what_they_induce_μB": {"V": 2.82}, "chief_couplings": [{"pair": "V–V", "distance_Å": 6.69, "neighbours": 2, "spins": "opposed", "J_meV": -15.5}, {"pair": "V–V", "distance_Å": 7.26, "neighbours": 6, "spins": "parallel", "J_meV": 0.3}, {"pair": "V–V", "distance_Å": 9.87, "neighbours": 6, "spins": "opposed", "J_meV": -0.23}, {"pair": "V–V", "distance_Å": 9.87, "neighbours": 6, "spins": "opposed", "J_meV": 0.1}, {"pair": "V–V", "distance_Å": 13.38, "neighbours": 2, "spins": "parallel", "J_meV": 1.0}]}, "structure": {"cell": {"a": 7.26, "c": 6.689}, "sites": [["Ti", "1a", 0, 0, 0], ["V", "1b", 0, 0, 0.5], ["At", "6k", 0.3213, 0, 0.2473]], "relaxed_in": "r²SCAN+rVV10", "starting_structure": "a guess, made by putting other elements into another crystal's structure, with its cell estimated from like compounds, by learned potentials and a fit to DFT's volumes"}, "ground_state": {"method": "r²SCAN+rVV10", "program": "dft", "energy_above_hull_meV_per_atom": 0, "magnetic_order": "antiferromagnetic"}, "notes_on_the_results": {"notes": ["In this calculation it is an insulator.", "All of one atom's couplings add up to: V +33.4 meV. In such a sum each counts as positive where it favours this order. The model fades them out between 7 and 14 Å, and each sum is of the faded ones, though the chief couplings are given whole. In the model, parallel spins lie 32 meV per spin above this order, with the structure held.", "In the model this order is stable against every small turn, so no spiral, canting or other order lies lower.", "The response is on a k-mesh of 75 points, with a smearing of 0.05 eV."]}, "run_times": {"this_property": ["r²SCAN single point (16 atoms, 32 k-points, spin-polarised, light settings): 52 s on 4 vCPUs (Intel Xeon).", "r²SCAN single point with exchange couplings (16 atoms, 75 k-points, spin-polarised): 40 min on 16 vCPUs (Intel Xeon).", "UppASD, classical Heisenberg Monte Carlo temperature scan with the model's ground state and spin waves (2 spins and 28 couplings per cell, supercells of some thousands of spins): 97 s on 2 vCPUs (AMD EPYC).", "Together these used 11 vCPU-hours."]}}